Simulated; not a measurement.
{"material": "Pm-3m LaAlO₃(110) on P6₃/mmc LaSeF(10-10)", "family": "junctions of semiconductors and insulators", "design": {"substrate": "LaSeF", "film": "LaAlO3 Pm-3m", "fit": 1}, "method": "One abrupt interface between two stoichiometric slabs in vacuum, at 0 K, with the film strained to the substrate. Indices are on the axes of each space group's standard setting. Each crystal was relaxed beforehand in r²SCAN+rVV10 in VASP. The learned potential PET-MAD ranked its faces and endings, and with D3 chose the arrangement, and but for magnetic metals and some other magnets set the film's thinning and inner displacements and each slab's far face, which DFT holds as they are. r²SCAN+rVV10 in our DFT code (PAW, 480 eV, dipole correction) relaxed up to 6 Å on each side of the interface, and the same atoms of each slab alone, for up to three pairs of endings. The values are those of the pair with the highest work of separation less the cost of its two cuts, which is the potential's less what the bare slabs gain in DFT. Band edges are those of the unstrained bulk crystals in HSE06, plus any spin–orbit shift from r²SCAN in VASP, lined up by the atoms' potentials in each slab's middle, and followed to the interface along any field there.", "check_against_measurements": {"summary": "The valence offsets were compared with published measurements on 103 pairs, whatever face was measured, and the conduction offsets on 40, many of them derived from measured gaps. They were 0.91 and 0.93 eV off (root mean square). Half of the valence offsets were within 0.38 eV, but 19 missed by over 1 eV, and the worst by 3.9 eV. Sorted afterwards, those with a face that is said to be made neutral by a partly filled plane, or with a warning of a field, did no better than predicting no change, and those with a gap of over 6 eV were about 1.2 eV off. The work and the dipole are unchecked. About a fifth of the library was added after this comparison: most of its magnets, ordered alloys and semimetals, every crystal of over 24 atoms, and those with Pr, Nd or a noble gas.", "properties": {"valence offset": {"bar": "missed, with a mean error in a change of 0.92 eV, against a bar of 0.35 and 1.76 for predicting no change", "least_change_taken_as_resolved": "0.95 eV"}, "conduction offset": {"bar": "missed, with a mean error in a change of 0.70 eV, against a bar of 0.35 and 1.42 for predicting no change", "least_change_taken_as_resolved": "0.95 eV"}}}, "warnings": ["Nothing tests how far the two crystals would react in time, or whether this interface could be grown. Other faces, endings or oxygen contents can give very different values."], "caution": "Some of these results are doubtful; see the notes after them.", "substrate": {"formula": "LaSeF", "space_group": "P6_3/mmc", "lattice_lengths_A": [4.205, 4.205, 8.193], "face": "(10-10)", "cells_in_the_ending": 1, "outer_planes_before_relaxing": "F, La at 1.2 Å, Se₂ at 2.4 Å", "on_the_relaxed_bare_face": "each element's outermost atom lies at a depth of 0.0 Å for F, 1.2 Å for La and 2.4 Å for Se", "hse06_gap_eV": 2.45, "r2scan_rvv10_gap_without_spin_orbit_coupling_eV": 2.08, "spin_orbit_coupling_included": true, "bare_ionisation_energy_eV": 5.4, "bare_electron_affinity_eV": 2.95}, "film": {"formula": "LaAlO3", "space_group": "Pm-3m", "lattice_lengths_A": [3.775, 3.775, 3.775], "face": "(110)", "cells_in_the_ending": 1, "outer_planes_before_relaxing": "O, LaAlO at 1.3 Å, O₂ at 2.7 Å (the cut goes through a plane of O₂, and leaves it partly filled, with O)", "on_the_relaxed_bare_face": "each element's outermost atom lies at a depth of 0.0 Å for O, 0.9 Å for La and 1.0 Å for Al", "note": "The lattice lengths are the unstrained crystal's, and the bare levels the strained film's.", "hse06_gap_eV": 4.87, "r2scan_rvv10_gap_without_spin_orbit_coupling_eV": 4.0, "spin_orbit_coupling_included": true, "bare_ionisation_energy_eV": 7.39, "bare_electron_affinity_eV": 2.52}, "fit": "5 cells of LaAlO₃(110) on 3 of LaSeF(10-10), with [1-1-2] along [1-21-3], in 103.4 Å² and 265 atoms; the film is strained by +3.7% and −1.1% in the plane and −0.1% along its normal", "values": {"valence_offset_eV": -1.86, "conduction_offset_eV": 0.56, "work_of_separation_J_per_m2": 1.05, "shortest_distance_across_A": 1.84, "interface_dipole_eV": 0.13, "alignment": "straddling (type I), with the lower conduction edge in LaSeF and the higher valence edge in LaSeF"}, "standard_errors": {}, "definitions": {"valence_offset_eV": "The film's valence edge less the substrate's.", "conduction_offset_eV": "The film's conduction edge less the substrate's.", "work_of_separation_J_per_m2": "The energy to part the interface into two relaxed slabs, with the film still strained.", "shortest_distance_across_A": "The shortest distance between an atom of the substrate and one of the film.", "interface_dipole_eV": "How far joining raises the film's levels against the substrate's, from where a common vacuum level puts them."}, "search": ["the learned potential PET-MAD, with D3's dispersion, relaxed 32 placings, and has a work of separation of 1.18 J/m² for this one", "LaSeF ends, before relaxing and in one cell of its face, in F, La at 1.2 Å, Se₂ at 2.4 Å", "LaAlO₃ ends, before relaxing and in one cell of its face, in O, LaAlO at 1.3 Å, O₂ at 2.7 Å (the cut goes through a plane of O₂, and leaves it partly filled, with O)"], "other_endings": [], "bonding": "shortest distance across 1.84 Å (Al–F, the film's atom first); contacts within 1.17 times their covalent radii and 0.7 Å of both atoms' shortest: Al–F 2.9 per nm² at 1.84–1.93 Å, O–La 7.7 per nm² at 2.44–2.95 Å, La–F 1.9 per nm² at 2.52–2.60 Å, La–Se 1.0 per nm² at 3.21 Å", "structure": {"cell_A": [[4.205, 8.193, 0.0], [-8.411, 8.193, 0.0], [0.0, 0.0, 51.2]], "symbols": "F La Se Se La F La F Se Se La F La F Se Se La F La F Se Se La F La F Se Se La F F La Se Se La F La F Se Se La F La F Se Se La F La F Se Se La F La F Se Se La F F La Se Se La F La F Se Se La F La F Se Se La F La F Se Se La F La F Se Se La F O La Al O O O La Al O O O La Al O O O La Al O O O La Al O O O La Al O O O La Al O O O La Al O O O La Al O O O La Al O O O La Al O O O La Al O O O La Al O O O La Al O O O La Al O O O La Al O O O La Al O O O La Al O O O La Al O O O La Al O O O La Al O O O La Al O O O La Al O O O La Al O O O La Al O O O La Al O O O La Al O O O La Al O O O La Al O O O La Al O O O La Al O O O La Al O O O La Al O O O La Al O O O La Al O O", "substrate_atoms": 90, "positions_from_the_learned_potential_A": [[0.0, 10.24, 6.65], [-2.1, 10.24, 7.86], [0.0, 8.16, 9.02], [-4.2, 4.13, 9.02], [-2.1, 14.34, 10.21], [-2.1, 10.24, 10.22], [-4.2, 10.24, 11.43], [-4.2, 14.34, 11.46], [-2.11, 8.19, 12.65], [-2.11, 12.29, 12.65], [-4.21, 6.14, 13.87], [-0.0, 10.24, 13.87], [-2.1, 10.24, 15.08], [-6.31, 6.14, 15.08], [-0.0, 8.19, 16.3], [-0.0, 12.29, 16.3], [-2.1, 14.34, 17.51], [-2.1, 10.24, 17.51], [-4.21, 10.24, 18.72], [-4.21, 14.34, 18.72], [-2.1, 8.18, 19.92], [-2.09, 12.28, 19.91], [-4.17, 6.14, 21.16], [0.05, 10.25, 21.13], [-2.1, 10.23, 22.26], [-2.03, 14.26, 22.33], [-4.27, 8.38, 23.44], [-4.17, 12.15, 23.49], [-2.04, 14.16, 24.8], [3.07, 7.94, 26.39], [-4.21, 10.24, 6.65], [-6.31, 10.24, 7.86], [-4.2, 8.16, 9.02], [-4.2, 12.32, 9.02], [2.1, 6.14, 10.21], [-6.31, 10.24, 10.22], [0.0, 2.05, 11.43], [0.0, 6.14, 11.46], [-6.31, 8.19, 12.65], [2.1, 4.1, 12.65], [-4.21, 14.34, 13.87], [-4.21, 10.24, 13.87], [-6.31, 10.24, 15.08], [2.1, 6.14, 15.08], [-4.21, 8.19, 16.3], [-4.21, 12.29, 16.3], [2.1, 6.14, 17.51], [-6.31, 10.24, 17.51], [0.0, 2.05, 18.72], [0.0, 6.14, 18.72], [-6.3, 8.19, 19.93], [2.07, 4.09, 19.93], [-4.16, 14.35, 21.15], [-4.23, 10.27, 21.07], [-6.36, 10.22, 22.35], [2.12, 6.1, 22.34], [-8.27, 8.11, 23.61], [-0.09, 4.09, 23.63], [2.26, 5.7, 24.66], [-0.14, 6.46, 26.27], [0.0, 2.05, 6.65], [2.1, 10.24, 7.86], [-4.2, 16.35, 9.02], [0.0, 4.13, 9.02], [-2.1, 6.14, 10.21], [2.1, 10.24, 10.22], [0.0, 10.24, 11.43], [-4.2, 6.14, 11.46], [2.1, 8.19, 12.65], [-2.11, 4.1, 12.65], [-0.0, 6.14, 13.87], [-0.0, 2.05, 13.87], [-2.1, 2.05, 15.08], [-2.1, 6.14, 15.08], [4.21, 8.19, 16.3], [-0.0, 4.1, 16.3], [-2.1, 6.14, 17.51], [2.1, 10.24, 17.51], [0.0, 10.24, 18.72], [-4.21, 6.14, 18.72], [2.1, 8.19, 19.95], [-2.11, 4.1, 19.98], [-0.05, 6.14, 21.22], [-0.04, 2.02, 21.16], [2.13, 10.2, 22.49], [-2.18, 6.21, 22.5], [0.09, 8.25, 23.55], [-0.14, 12.09, 23.67], [-2.29, 6.92, 24.94], [-3.14, 4.86, 26.24], [-3.99, 14.07, 44.55], [-6.95, 7.57, 43.59], [-3.3, 12.69, 43.51], [-1.47, 13.23, 43.67], [-2.56, 11.25, 42.36], [-3.79, 13.64, 42.04], [-1.51, 13.29, 40.87], [-4.47, 14.96, 40.89], [-7.01, 7.63, 40.9], [-3.87, 13.8, 39.48], [-2.6, 11.32, 39.6], [-0.26, 10.87, 38.22], [-3.21, 12.51, 38.22], [-1.53, 13.33, 38.22], [-2.58, 11.28, 36.89], [-3.84, 13.74, 36.89], [-1.53, 13.33, 35.56], [-1.95, 10.05, 35.56], [-0.26, 10.87, 35.56], [-3.84, 13.74, 34.22], [-2.58, 11.28, 34.22], [-0.26, 10.87, 32.89], [-3.21, 12.51, 32.89], [-1.53, 13.33, 32.89], [-2.61, 11.27, 31.54], [-3.83, 13.74, 31.57], [-1.45, 13.22, 30.24], [-1.92, 10.05, 30.19], [-0.24, 10.83, 30.34], [-3.82, 13.76, 28.92], [-2.57, 11.31, 28.87], [-0.13, 10.72, 26.51], [-3.29, 12.62, 27.57], [-1.53, 13.0, 27.08], [-3.91, 13.89, 26.31], [-2.31, 2.6, 44.55], [-1.07, 4.29, 43.59], [2.59, 9.42, 43.51], [0.21, 1.75, 43.67], [3.33, 7.98, 42.36], [-2.11, 2.17, 42.04], [0.18, 1.82, 40.87], [-2.79, 3.49, 40.89], [-1.12, 4.35, 40.9], [-2.19, 2.33, 39.48], [3.29, 8.04, 39.6], [-6.99, 7.59, 38.22], [2.68, 9.23, 38.22], [0.16, 1.86, 38.22], [3.31, 8.0, 36.89], [-2.16, 2.27, 36.89], [0.16, 1.86, 35.56], [-4.47, 14.97, 35.56], [-6.99, 7.59, 35.56], [-2.16, 2.27, 34.22], [3.31, 8.0, 34.22], [-6.99, 7.59, 32.89], [2.68, 9.23, 32.89], [0.16, 1.86, 32.89], [3.32, 8.0, 31.58], [-2.12, 2.28, 31.56], [0.11, 1.9, 30.26], [-4.45, 14.99, 30.31], [-7.03, 7.66, 30.22], [-1.99, 2.28, 28.95], [3.35, 8.05, 28.9], [-7.18, 7.73, 27.68], [2.59, 9.32, 27.52], [0.3, 1.87, 27.48], [-2.14, 2.39, 26.33], [-4.83, 7.51, 44.55], [-3.59, 9.21, 43.59], [-4.14, 6.14, 43.51], [-2.32, 6.67, 43.67], [-3.4, 4.7, 42.36], [-4.63, 7.09, 42.04], [-2.35, 6.74, 40.87], [-5.31, 8.41, 40.89], [-3.65, 9.26, 40.9], [-4.71, 7.24, 39.48], [-3.44, 4.77, 39.6], [-1.1, 4.32, 38.22], [-4.05, 5.95, 38.22], [-2.37, 6.77, 38.22], [-3.42, 4.72, 36.89], [-4.68, 7.18, 36.89], [-2.37, 6.77, 35.56], [-2.79, 3.5, 35.56], [-1.1, 4.32, 35.56], [-4.68, 7.18, 34.22], [-3.42, 4.72, 34.22], [-1.1, 4.32, 32.89], [-4.05, 5.95, 32.89], [-2.37, 6.77, 32.89], [-3.43, 4.74, 31.54], [-4.7, 7.19, 31.56], [-2.34, 6.71, 30.23], [-2.8, 3.5, 30.13], [-1.12, 4.36, 30.21], [-4.83, 7.07, 28.87], [-3.53, 4.7, 28.86], [-0.95, 4.14, 27.33], [-4.1, 5.9, 27.55], [-2.37, 6.75, 27.63], [-4.65, 7.11, 26.25], [1.06, 4.23, 44.55], [2.3, 5.93, 43.59], [-6.67, 11.05, 43.51], [-4.84, 11.59, 43.67], [-5.92, 9.62, 42.36], [1.25, 3.81, 42.04], [-4.87, 11.65, 40.87], [0.58, 5.13, 40.89], [2.24, 5.99, 40.9], [1.18, 3.97, 39.48], [-5.97, 9.68, 39.6], [-3.63, 9.23, 38.22], [-6.57, 10.87, 38.22], [-4.89, 11.69, 38.22], [-5.94, 9.64, 36.89], [1.21, 3.91, 36.89], [-4.89, 11.69, 35.56], [-5.31, 8.41, 35.56], [-3.63, 9.23, 35.56], [1.21, 3.91, 34.22], [-5.94, 9.64, 34.22], [-3.63, 9.23, 32.89], [-6.57, 10.87, 32.89], [-4.89, 11.69, 32.89], [-5.93, 9.68, 31.5], [1.18, 3.94, 31.61], [-4.82, 11.64, 30.27], [-5.32, 8.37, 30.22], [-3.67, 9.23, 30.17], [1.31, 3.88, 29.02], [-5.9, 9.57, 28.7], [-3.6, 9.13, 27.66], [-6.52, 11.08, 27.61], [-4.7, 11.44, 27.47], [1.44, 4.27, 26.47], [-1.47, 9.15, 44.55], [-0.22, 10.85, 43.59], [-0.78, 7.78, 43.51], [1.05, 8.31, 43.67], [-0.04, 6.34, 42.36], [-1.27, 8.73, 42.04], [1.02, 8.37, 40.87], [-1.95, 10.05, 40.89], [-0.28, 10.9, 40.9], [-1.35, 8.88, 39.48], [-0.08, 6.41, 39.6], [2.26, 5.95, 38.22], [-0.68, 7.59, 38.22], [1.0, 8.41, 38.22], [-0.05, 6.36, 36.89], [-1.32, 8.82, 36.89], [1.0, 8.41, 35.56], [0.58, 5.13, 35.56], [2.26, 5.95, 35.56], [-1.32, 8.82, 34.22], [-0.05, 6.36, 34.22], [2.26, 5.95, 32.89], [-0.68, 7.59, 32.89], [1.0, 8.41, 32.89], [-0.07, 6.39, 31.55], [-1.36, 8.83, 31.59], [0.93, 8.54, 30.25], [0.55, 5.14, 30.28], [2.28, 5.98, 30.26], [-1.38, 8.74, 29.0], [0.0, 6.35, 28.88], [2.2, 6.09, 27.88], [-0.74, 7.69, 27.64], [0.92, 8.5, 27.67], [-1.58, 8.83, 26.32]], "relaxed_positions_A": [[0.0, 10.24, 6.65], [-2.1, 10.24, 7.86], [0.0, 8.16, 9.02], [-4.2, 4.13, 9.02], [-2.1, 14.34, 10.21], [-2.1, 10.24, 10.22], [-4.2, 10.24, 11.43], [-4.2, 14.34, 11.46], [-2.11, 8.19, 12.65], [-2.11, 12.29, 12.65], [-4.21, 6.14, 13.87], [0.0, 10.24, 13.87], [-2.1, 10.24, 15.08], [-6.31, 6.14, 15.08], [0.0, 8.19, 16.3], [0.0, 12.29, 16.3], [-2.1, 14.34, 17.51], [-2.1, 10.24, 17.51], [-4.21, 10.24, 18.72], [-4.21, 14.34, 18.72], [-2.1, 8.19, 19.93], [-2.08, 12.28, 19.91], [-4.18, 6.15, 21.18], [0.03, 10.25, 21.14], [-2.1, 10.24, 22.26], [-2.04, 14.26, 22.35], [-4.28, 8.36, 23.48], [-4.18, 12.15, 23.57], [-2.05, 14.18, 24.8], [3.02, 7.95, 26.42], [-4.21, 10.24, 6.65], [-6.31, 10.24, 7.86], [-4.2, 8.16, 9.02], [-4.2, 12.32, 9.02], [2.1, 6.14, 10.21], [-6.31, 10.24, 10.22], [0.0, 2.05, 11.43], [0.0, 6.14, 11.46], [-6.31, 8.19, 12.65], [2.1, 4.1, 12.65], [-4.21, 14.34, 13.87], [-4.21, 10.24, 13.87], [-6.31, 10.24, 15.08], [2.1, 6.14, 15.08], [-4.21, 8.19, 16.3], [-4.21, 12.29, 16.3], [2.1, 6.14, 17.51], [-6.31, 10.24, 17.51], [0.0, 2.05, 18.72], [0.0, 6.14, 18.72], [-6.3, 8.19, 19.94], [2.08, 4.09, 19.93], [-4.16, 14.34, 21.15], [-4.22, 10.27, 21.09], [-6.35, 10.24, 22.33], [2.14, 6.07, 22.33], [-8.3, 8.13, 23.61], [-0.08, 4.12, 23.63], [2.22, 5.82, 24.64], [-0.16, 6.49, 26.3], [0.0, 2.05, 6.65], [2.1, 10.24, 7.86], [-4.2, 16.35, 9.02], [0.0, 4.13, 9.02], [-2.1, 6.14, 10.21], [2.1, 10.24, 10.22], [0.0, 10.24, 11.43], [-4.2, 6.14, 11.46], [2.1, 8.19, 12.65], [-2.11, 4.1, 12.65], [0.0, 6.14, 13.87], [0.0, 2.05, 13.87], [-2.1, 2.05, 15.08], [-2.1, 6.14, 15.08], [4.21, 8.19, 16.3], [0.0, 4.1, 16.3], [-2.1, 6.14, 17.51], [2.1, 10.24, 17.51], [0.0, 10.24, 18.72], [-4.21, 6.14, 18.72], [2.11, 8.19, 19.97], [-2.11, 4.11, 19.99], [-0.04, 6.14, 21.21], [-0.03, 2.04, 21.16], [2.13, 10.22, 22.45], [-2.17, 6.22, 22.51], [0.13, 8.23, 23.57], [-0.13, 12.1, 23.69], [-2.23, 6.9, 24.92], [-3.17, 4.93, 26.24], [-4.0, 14.07, 44.6], [-6.96, 7.57, 43.64], [-3.31, 12.7, 43.56], [-1.48, 13.23, 43.72], [-2.57, 11.26, 42.42], [-3.8, 13.65, 42.09], [-1.51, 13.29, 40.93], [-4.48, 14.97, 40.94], [-7.02, 7.63, 40.95], [-3.88, 13.8, 39.54], [-2.61, 11.33, 39.66], [-0.27, 10.87, 38.28], [-3.21, 12.51, 38.28], [-1.53, 13.33, 38.28], [-2.58, 11.28, 36.94], [-3.85, 13.74, 36.94], [-1.53, 13.33, 35.61], [-1.95, 10.05, 35.61], [-0.27, 10.87, 35.61], [-3.85, 13.74, 34.28], [-2.58, 11.28, 34.28], [-0.27, 10.87, 32.95], [-3.21, 12.51, 32.95], [-1.53, 13.33, 32.95], [-2.62, 11.28, 31.58], [-3.84, 13.75, 31.63], [-1.45, 13.21, 30.26], [-1.93, 10.05, 30.23], [-0.25, 10.84, 30.37], [-3.81, 13.77, 28.97], [-2.58, 11.31, 28.9], [-0.14, 10.76, 26.61], [-3.3, 12.64, 27.61], [-1.53, 12.99, 27.13], [-3.91, 13.93, 26.37], [-2.31, 2.6, 44.6], [-1.07, 4.3, 43.64], [2.58, 9.42, 43.56], [0.2, 1.76, 43.72], [3.32, 7.98, 42.42], [-2.12, 2.17, 42.09], [0.17, 1.82, 40.93], [-2.79, 3.5, 40.94], [-1.13, 4.35, 40.95], [-2.2, 2.33, 39.54], [3.28, 8.05, 39.66], [-7.0, 7.6, 38.28], [2.67, 9.23, 38.28], [0.15, 1.86, 38.28], [3.3, 8.01, 36.94], [-2.16, 2.27, 36.94], [0.15, 1.86, 35.61], [-4.48, 14.97, 35.61], [-7.0, 7.6, 35.61], [-2.16, 2.27, 34.28], [3.3, 8.01, 34.28], [-7.0, 7.6, 32.95], [2.67, 9.23, 32.95], [0.15, 1.86, 32.95], [3.3, 8.01, 31.63], [-2.14, 2.29, 31.62], [0.11, 1.9, 30.3], [-4.46, 15.0, 30.35], [-7.04, 7.68, 30.28], [-1.99, 2.28, 29.01], [3.34, 8.05, 28.94], [-7.15, 7.73, 27.72], [2.59, 9.33, 27.56], [0.3, 1.87, 27.51], [-2.16, 2.43, 26.41], [-4.84, 7.52, 44.6], [-3.6, 9.21, 43.64], [-4.15, 6.14, 43.56], [-2.32, 6.67, 43.72], [-3.41, 4.7, 42.42], [-4.64, 7.09, 42.09], [-2.35, 6.74, 40.93], [-5.32, 8.41, 40.94], [-3.65, 9.27, 40.95], [-4.72, 7.25, 39.54], [-3.45, 4.77, 39.66], [-1.11, 4.32, 38.28], [-4.06, 5.96, 38.28], [-2.37, 6.78, 38.28], [-3.42, 4.73, 36.94], [-4.69, 7.19, 36.94], [-2.37, 6.78, 35.61], [-2.79, 3.5, 35.61], [-1.11, 4.32, 35.61], [-4.69, 7.19, 34.28], [-3.42, 4.73, 34.28], [-1.11, 4.32, 32.95], [-4.06, 5.96, 32.95], [-2.37, 6.78, 32.95], [-3.44, 4.75, 31.58], [-4.71, 7.21, 31.63], [-2.35, 6.71, 30.26], [-2.8, 3.5, 30.18], [-1.13, 4.37, 30.26], [-4.83, 7.05, 28.96], [-3.51, 4.69, 28.87], [-0.97, 4.17, 27.4], [-4.12, 5.93, 27.58], [-2.4, 6.78, 27.65], [-4.78, 7.19, 26.36], [1.05, 4.24, 44.6], [2.29, 5.94, 43.64], [-6.67, 11.06, 43.56], [-4.85, 11.59, 43.72], [-5.93, 9.62, 42.42], [1.25, 3.81, 42.09], [-4.88, 11.66, 40.93], [0.57, 5.14, 40.94], [2.23, 5.99, 40.95], [1.17, 3.97, 39.54], [-5.97, 9.69, 39.66], [-3.64, 9.23, 38.28], [-6.58, 10.87, 38.28], [-4.9, 11.69, 38.28], [-5.95, 9.64, 36.94], [1.2, 3.91, 36.94], [-4.9, 11.69, 35.61], [-5.32, 8.42, 35.61], [-3.64, 9.23, 35.61], [1.2, 3.91, 34.28], [-5.95, 9.64, 34.28], [-3.64, 9.23, 32.95], [-6.58, 10.87, 32.95], [-4.9, 11.69, 32.95], [-5.94, 9.7, 31.55], [1.16, 3.96, 31.67], [-4.83, 11.64, 30.3], [-5.33, 8.37, 30.27], [-3.68, 9.23, 30.21], [1.3, 3.87, 29.08], [-5.91, 9.58, 28.75], [-3.61, 9.14, 27.68], [-6.54, 11.09, 27.65], [-4.73, 11.48, 27.52], [1.4, 4.31, 26.54], [-1.47, 9.15, 44.6], [-0.23, 10.85, 43.64], [-0.78, 7.78, 43.56], [1.04, 8.31, 43.72], [-0.04, 6.34, 42.42], [-1.28, 8.73, 42.09], [1.01, 8.38, 40.93], [-1.95, 10.05, 40.94], [-0.29, 10.91, 40.95], [-1.35, 8.89, 39.54], [-0.09, 6.41, 39.66], [2.25, 5.96, 38.28], [-0.69, 7.6, 38.28], [0.99, 8.42, 38.28], [-0.06, 6.37, 36.94], [-1.32, 8.83, 36.94], [0.99, 8.42, 35.61], [0.57, 5.14, 35.61], [2.25, 5.96, 35.61], [-1.32, 8.83, 34.28], [-0.06, 6.37, 34.28], [2.25, 5.96, 32.95], [-0.69, 7.6, 32.95], [0.99, 8.42, 32.95], [-0.07, 6.4, 31.59], [-1.36, 8.84, 31.64], [0.92, 8.54, 30.28], [0.55, 5.15, 30.32], [2.27, 5.98, 30.3], [-1.39, 8.75, 29.04], [-0.02, 6.35, 28.9], [2.2, 6.09, 27.9], [-0.75, 7.71, 27.67], [0.9, 8.52, 27.72], [-1.59, 8.86, 26.35]], "largest_force_eV_per_A": 0.065}, "notes_on_the_results": {"warnings": ["LaAlO₃'s bare levels, and so the dipole, are those of its partly filled plane, and may be far from a real surface's. So may the line-up, where the crystals hardly bond.", "The joined cell has rearranged, moving an atom of F in LaSeF by 2.2 Å, and another search could end elsewhere.", "The crystals have begun to react or mix, and the values include that. These atoms have lost at least half of their shortest bonds to their own crystal, and are bonded to the other: 1 La of LaSeF (from F to O) and 2 F of LaSeF (from La to Al)."]}, "run_times": ["structure search with the learned potential PET-MAD and D3 (265 atoms): 1,442 s on 16 vCPUs (AMD EPYC).", "r²SCAN+rVV10 potentials and edges of a bulk crystal in our DFT code, 2 runs (5 to 6 atoms): 4 to 6 s each on 16 vCPUs (AMD EPYC).", "HSE06 band edges of a bulk crystal in our DFT code, 2 runs (5 to 6 atoms): 5 to 10 s each on 16 vCPUs (AMD EPYC).", "r²SCAN+rVV10 relaxation of a slab in our DFT code, 3 runs (90 to 265 atoms): 106 to 1,298 s each on 16 vCPUs (Intel Xeon).", "r²SCAN+rVV10 single point of a slab in our DFT code, 3 runs (90 to 265 atoms): 45 to 451 s each on 16 vCPUs (AMD EPYC, Intel Xeon)."]}